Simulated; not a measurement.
{"formula": "Li3CmBi2", "space_group": "P-3m1", "property": "magnetic ground state among collinear orders", "method": {"name": "r²SCAN", "program": "dft", "known_error": "On compounds of Ce, Yb and the actinides in our tests, it told rightly whether a magnet has a net moment or is an antiferromagnet in 29 of 41, and gave moments to 30 of 43 that have no magnetic order."}, "notes": ["The moments are spins alone, and a site's is that within a sphere whose radius is about 0.4 of its atom's shortest bond.", "The values with spin–orbit coupling rest on a further run, with no atom moved and the spins started along c. All the others leave it out.", "The polarisation is averaged over about 0.1 eV.", "Nearly all the compounds of Cm from which the hull is built are copies of like elements' compounds, so a missing competing phase is likelier than usual.", "r²SCAN can choose the wrong magnetic order in a metal."], "caution": "Some of these results are doubtful; see the notes after them.", "values": {"magnetic_order": "ferromagnetic", "kind_of_order_is_decided_in_this_method": false, "net_moment_μB_per_formula_unit": 7.0, "magnetisation_T": 0.58, "site_moments_μB": {"Cm": 6.93, "Bi": -0.04}, "spin_polarisation_at_fermi_level_percent": 100, "whole_band_gap_of_the_insulating_spin_eV": 1.08, "with_spin_orbit": {"sizes_of_spin_moments_μB": {"Cm": 6.78}, "net_spin_moment_μB_per_formula_unit": 6.87}, "without_it_on_the_same_k_points": {"sizes_of_spin_moments_μB": {"Cm": 6.93}, "net_spin_moment_μB_per_formula_unit": 7.0}, "list_of_orders": [{"order": "spins opposed in 2/3 of the Cm–Cm pairs at 4.67 Å and none at 7.42 Å", "energy_meV_per_magnetic_atom": -0.2}, {"order": "parallel spins", "energy_meV_per_magnetic_atom": 0}, {"order": "spins opposed in none of the Cm–Cm pairs at 4.67 Å and all at 7.42 Å", "energy_meV_per_magnetic_atom": 0.1}, {"order": "spins opposed in 2/3 of the Cm–Cm pairs at 4.67 Å and all at 7.42 Å", "energy_meV_per_magnetic_atom": 0.2}]}, "structure": {"cell": {"a": 4.67, "c": 7.419}, "sites": [["Li", "1a", 0, 0, 0], ["Li", "2d", "1/3", "2/3", 0.1464], ["Cm", "1b", 0, 0, 0.5], ["Bi", "2d", "1/3", "2/3", 0.7501]], "relaxed_in": "r²SCAN", "starting_structure": "a guess, made by putting other elements into another crystal's structure, with its cell estimated from like compounds, by learned potentials and a fit to DFT's volumes"}, "ground_state": {"method": "r²SCAN", "program": "dft", "energy_above_hull_meV_per_atom": 0}, "notes_on_the_results": {"notes": ["By their coarse meshes of k-points, the list's energies can be several meV off.", "The magnetic order is undecided, since the lowest states are too close to rank with confidence. One of them has opposed spins and no net moment, and the values are for another.", "No state is clearly lower than this one, of those found from four collinear starts. The list's distances and energies, per Cm, are from rougher runs with fewer k-points, on the structure relaxed from parallel spins. With the full k-points, and relaxed only where that promised a gain, the best other state lies 0.1 meV per Cm lower. That is so slight that parallel spins are shown by convention. The gap depends on the order: in r²SCAN and on the same k-points, another state, with opposed spins and no net moment, has a gap of 0.37 eV.", "It is a half-metal, with its gap in the minority spin.", "Spin–orbit coupling takes the ground state's density of states at the Fermi level from 0.03 to 0.07 per eV per atom."]}}